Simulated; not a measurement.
{"property": "segregation of a dopant, solute or vacancy to a planar fault", "host": "Ti", "host_structure": "hcp", "fault": "I2 stacking fault on (0 0 0 1)", "guest": "a vacancy of Ti", "series": ["Guests on sites of Ti at the I2 stacking fault on (0 0 0 1) in hcp Ti"], "definition": "A segregation energy is that of the cell with the guest at a site, less that with it at the reference, 10.5 Å from the fault's middle. A negative one means that the fault binds the guest.", "method": "r²SCAN, with plane waves and PAW, in a fixed periodic cell of 120 sites, in which the faults lie 23 Å apart and the guest 10.2 Å from its images. The learned potential PET-MAD, which knows no charge, relaxed 15 starts, with the guest or its neighbours pushed off each site. r²SCAN relaxed every atom, from each ideal site, keeping each start's symmetry. The plane waves faded out smoothly about a cutoff of 360 eV, with Gaussian smearing of 0.2 eV, and energies are taken to zero width. It was relaxed on 3×3×1 k-points, and its energy is on 6×6×2. The DFT code's search for lower electronic states ran on each final structure, on the coarser mesh, and included magnetic ones. PBEsol and RPBE repeated the main sites as single points on r²SCAN's structures, at 330 and 330 eV. The structures were scaled by 0.989 for PBEsol and 1.011 for RPBE, which brings the pure host to that functional's own volume. There is no spin–orbit coupling, and no vibration or temperature. Neighbours are listed out to 3.51 Å, or to 1.22 times the nearest one's distance if that is more.", "known_errors": "These segregation energies haven't been checked against measurements. Wider or longer cells, or denser k-meshes, moved the energies of ten substitutional solutes in nonmagnetic elemental metals by 0.005 eV (5%) on average, and at most by 0.02. Larger cells weren't tried in compounds. A search with three times the starts and no symmetry changed one of 13 cases drawn at random, none of them an interstitial, by over 0.01 eV. That was Ni in TiN, by 0.06, which can leave its site in several directions. A metal's expansion is an estimate, corrected by the finer mesh's stress and a guessed stiffness, and can differ by 0.05 Å from its relaxed structure's.", "doubts": ["Some of these results are doubtful; see the notes after them."], "segregation_energy_on_the_site_nearest_the_fault's_middle_eV": {"r2SCAN": -0.054, "PBEsol": 0.022, "RPBE": -0.018}, "agreement": "The methods disagree on the sign. They span 0.076, or 243% of their mean size.", "lowest_site_near_the_fault": {"height_ang": -3.51, "segregation_energy_eV": {"r2SCAN": -0.083, "PBEsol": -0.047, "RPBE": -0.041}}, "sites": [{"height_ang": -1.17, "segregation_energy_eV": {"r2SCAN": -0.054, "PBEsol": 0.022, "RPBE": -0.018}, "r2SCAN": {"without_the_guest": {"stacking": "cubic", "neighbours_ang": "3 Ti at 2.888, 3 Ti at 2.895, 6 Ti at 2.936"}, "neighbours_ang": "2 Ti at 2.901, 2 Ti at 2.908, 1 Ti at 2.919, 1 Ti at 2.944, 4 Ti at 2.972, 2 Ti at 2.995", "segregation_on_the_coarser_mesh_eV": -0.026}}, {"height_ang": -3.51, "segregation_energy_eV": {"r2SCAN": -0.083, "PBEsol": -0.047, "RPBE": -0.041}, "r2SCAN": {"without_the_guest": {"stacking": "hexagonal", "neighbours_ang": "3 Ti at 2.883, 3 Ti at 2.888, 6 Ti at 2.936"}, "neighbours_ang": "2 Ti at 2.838, 1 Ti at 2.841, 3 Ti at 2.850, 6 Ti at 2.962", "segregation_on_the_coarser_mesh_eV": -0.062}}, {"height_ang": -5.84, "segregation_energy_eV": {"r2SCAN": -0.002}, "r2SCAN": {"without_the_guest": {"stacking": "hexagonal", "neighbours_ang": "3 Ti at 2.868, 3 Ti at 2.883, 6 Ti at 2.936"}, "neighbours_ang": "3 Ti at 2.825, 3 Ti at 2.844, 6 Ti at 2.947", "segregation_on_the_coarser_mesh_eV": -0.003}}, {"height_ang": -8.16, "segregation_energy_eV": {"r2SCAN": 0.013}, "r2SCAN": {"without_the_guest": {"stacking": "hexagonal", "neighbours_ang": "3 Ti at 2.868, 3 Ti at 2.876, 6 Ti at 2.936"}, "neighbours_ang": "3 Ti at 2.823, 3 Ti at 2.834, 6 Ti at 2.942", "segregation_on_the_coarser_mesh_eV": 0.015}}, {"height_ang": -10.48, "role": "the reference", "stands_at_eV": 0.0, "r2SCAN": {"without_the_guest": {"stacking": "hexagonal", "neighbours_ang": "3 Ti at 2.871, 3 Ti at 2.876, 6 Ti at 2.936"}, "neighbours_ang": "3 Ti at 2.826, 3 Ti at 2.833, 6 Ti at 2.941"}}], "relaxation_volume_at_the_reference_from_the_cell's_pressure_r2SCAN_ang3": -6.4, "clean_fault_r2SCAN": {"energy_mJ_per_m2": 343, "expansion_along_the_normal_ang": 0.08, "volume_for_each_site_ang3": 17.38}, "perfect_crystal_r2SCAN": {"space_group": "P6_3/mmc (194)", "unstrained_cell_to_which_the_indices_refer": {"a_ang": 2.936, "b_ang": 2.936, "c_ang": 4.639, "alpha": 90.0, "beta": 90.0, "gamma": 120.0}, "bulk_modulus_at_fixed_shape_and_sites_GPa": 117}, "structures_r2SCAN": {"about": "The atoms are those nearest the guest, in Å from it, with z along the fault's normal.", "cell_ang": [[8.808, -5.085, 0.0], [0.0, 10.17, 0.0], [-1.468, -0.848, 23.278]], "at_a_height_of_-1.17_ang": ["Ti 1.458 -0.851 -2.359", "Ti -0.008 1.689 -2.359", "Ti 0.006 -1.707 2.354", "Ti -1.476 0.859 2.354", "Ti -1.480 -0.854 -2.367", "Ti 1.508 0.871 2.374", "Ti 2.971 -0.008 -0.006", "Ti 1.478 2.578 -0.006", "Ti 1.479 -2.578 -0.008", "Ti -1.493 2.570 -0.008", "Ti -1.502 -2.591 -0.014", "Ti -2.996 -0.004 -0.014", "Ti 2.929 1.691 -2.356", "Ti -0.008 -3.400 -2.354", "Ti -2.948 1.693 -2.354", "Ti -2.965 -1.712 2.362", "Ti 2.978 -1.715 2.358", "Ti 0.003 3.437 2.358", "Ti -0.003 -0.001 -4.599", "Ti -1.456 -0.840 4.642", "Ti 1.470 -0.842 4.642", "Ti 0.006 1.695 4.642", "Ti -1.461 -4.206 2.339", "Ti -4.374 0.838 2.339", "Ti 4.388 -0.846 -2.325", "Ti 1.474 -4.208 2.345", "Ti -2.908 3.381 2.345", "Ti 1.461 4.224 -2.325", "Ti 2.919 -3.390 -2.325", "Ti -1.477 4.224 -2.325"], "at_the_reference": ["Ti -1.463 -0.845 -2.264", "Ti 1.464 -0.845 -2.265", "Ti 0.000 1.690 -2.265", "Ti -1.466 -0.846 2.272", "Ti 1.466 -0.846 2.272", "Ti 0.000 1.692 2.272", "Ti 1.518 2.519 -0.002", "Ti 2.941 0.055 -0.002", "Ti -1.423 -2.574 -0.002", "Ti 1.423 -2.574 -0.002", "Ti -2.940 0.055 -0.002", "Ti -1.518 2.519 -0.002", "Ti 2.939 1.697 -2.327", "Ti 0.000 -3.394 -2.327", "Ti -2.939 1.697 -2.327", "Ti 2.938 1.697 2.331", "Ti 0.000 -3.393 2.331", "Ti -2.939 1.697 2.331", "Ti 0.000 0.000 4.520", "Ti 0.000 0.000 -4.524", "Ti 2.916 -3.385 -2.308", "Ti 4.389 -0.832 -2.307", "Ti -1.473 4.217 -2.308", "Ti 1.474 4.218 -2.307", "Ti -4.389 -0.832 2.313", "Ti -2.915 -3.385 2.313", "Ti 2.914 -3.385 2.313", "Ti -1.475 4.217 2.313", "Ti -4.384 -2.531 -0.001", "Ti 0.000 5.062 -0.001"]}, "notes_on_the_results": {"doubts": ["r²SCAN gave the host's atoms moments of up to 0.61 μB, though it isn't a magnet. It tends to overstate metals' magnetism."]}, "run_times": ["r²SCAN relaxation of the perfect crystal, in the DFT code (2 atoms): 17 s on 8 vCPUs (AMD EPYC).", "r²SCAN relaxation of a fault, with single points of it and of the perfect crystal, in the DFT code (10 atoms): 127 s on 16 vCPUs (AMD EPYC).", "a search of a guest's sites and forms on the learned potential PET-MAD (120 atoms): 28 s on 16 vCPUs (Intel Xeon).", "r²SCAN runs of the wide cell without a guest, in the DFT code, 2 runs (120 atoms): 155 to 194 s each on 16 vCPUs (AMD EPYC, Intel Xeon).", "r²SCAN relaxation and single point of a guest at one site, in the DFT code, 5 runs (119 atoms): 1,155 to 7,916 s each on 32 vCPUs (AMD EPYC, AMD EPYC 9755, Intel Xeon).", "PBEsol search for the perfect crystal's volume, in the DFT code (2 atoms): 5 s on 8 vCPUs (AMD EPYC).", "PBEsol single points on r²SCAN's structures, in the DFT code, 3 runs (119 atoms): 765 to 1,229 s each on 16 vCPUs (Intel Xeon, Intel Xeon 6975P-C).", "RPBE search for the perfect crystal's volume, in the DFT code (2 atoms): 7 s on 8 vCPUs (AMD EPYC).", "RPBE single points on r²SCAN's structures, in the DFT code, 3 runs (119 atoms): 780 to 2,592 s each on 16 vCPUs (Intel Xeon)."]}